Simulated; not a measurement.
{"reaction": "Mo(CH2CHCH2)Cp(CO) + SiH2Cl2 → Mo(CH2CHCH2)(SiH2Cl)CpCl(CO)", "what": "Oxidative addition in the gas: the metal inserts into the Si–Cl bond of SiH2Cl2.", "abbreviations": {"Cp": "cyclopentadienyl, C5H5", "CH2CHCH2": "allyl"}, "about": "One reaction of two uncharged molecules in the gas. The first is a precursor for atomic layer or chemical vapour deposition, a fragment of one or the product of its earlier exchanges, and the other a co-reactant, etchant, by-product or radical that it may meet. Such reactions run where doses overlap, and are only analogues of those on a surface. The reaction was listed by rule, so the same pair may react faster in another way, and its molecules may never have been made. Each is taken as a monomer, though some, such as BH3 and many of Al's, dimerise. Formulas show which atoms are joined, and no multiple bonds.", "method": {"program": "PySCF 2.15.1, in Gaussian basis sets with density fitting. Elements beyond Kr have scalar-relativistic core potentials, and lighter ones no relativity.", "search": "The learned potential OrbMol-v2 searched each molecule's shapes, conformers and spins. It sought the path from random guesses with the bonds half made, and by drawing the free molecules together, and followed each saddle down on both sides. Isomers of one complex are taken to interconvert freely.", "structures": "The lowest few forms of each molecule and the lowest path's saddles were relaxed in ωB97X-D3(BJ), in def2-TZVP with def2-SVP on C and H. So were that path's intermediates, and the reactants' complex and the deepest one where the potential binds them by over 34 kJ/mol, in one whole spin. That functional also gave the harmonic vibrations (by finite differences), the dipoles, the Mayer bond orders and the Hirshfeld charges, whose free atoms are spherical, spin-restricted Hartree–Fock ones.", "energies": "Single points on those structures in def2-TZVPD, with no counterpoise correction. ωB97M-V is the main method, and each molecule has the spin that is lowest in it. Open shells are unrestricted, and so is a singlet saddle, pair's complex or molecule with a partly filled d shell, where ωB97X-D3(BJ) finds that lower. Those states were tested for stability only in that functional, from which the others start. The d⁰ molecules of Cr, Ru and Os were tested too, unless a doubt says otherwise, but are taken as open shells only where all four functionals prefer that by 8 kJ/mol or more, since exact exchange favours it. Other singlet molecules are restricted and untested. r²SCAN has no exact exchange, and usually puts barriers too low. Spin–orbit coupling is left out, but for the levels of free O, OH and halogen atoms, which are from separate first-order PBE0 runs in our DFT code.", "thermal_terms": "Ideal gases at 1 bar, of rigid rotors with unscaled harmonic vibrations, each in one conformer. The entropy of modes under about 100 cm⁻¹ is damped by Grimme's formula. All the methods share these terms.", "rates": "Transition-state theory from the free reactants over each saddle, with Eckart's tunnelling. That is in series with their meeting, as hard spheres 5 Å across, and with the products' parting, by detailed balance with such a meeting (or for a single product, with its falling apart at kT/h). They're forward rates, in the limit of high pressure, with any complex in a steady state. An error of 10 kJ/mol changes one eightfold at 300 °C. The shared entropies' error can be tenfold too, and isn't in the spread."}, "known_errors": ["Against measurements on small molecules, ωB97M-V missed three of our five marks. Its reaction enthalpies are off by 7 kJ/mol on average (8%) in 27 cases with no transition metal, which passed, and by 20 (24%) in 14 with one, which missed. Its 16 rates of abstraction are off threefold on average, which passed. Its 12 other rates are off twentyfold, and their changes between like cases by 106%, which missed. The worst are its only two of transition metals: Ti(NMe2)4 with NH3 is ten million times too slow, for no known reason, and Fe(CO)4 with H2, which changes spin, 20,000 times too fast. Its 20 activation energies are off by 7 kJ/mol (42%), which missed. In that order CCSD(T), which lacks that Ti case, is off by 6%, 16%, elevenfold, eightfold and 21%. Four more cases have no calculated rate. Nearly all the rates are of silanes and germanes, and none is of Mo, W, Ru, Rh or Ir, nor of an exchange between centres, a silylation, an addition to an oxo or a transfer of O.", "In 47 random cases with a rate, most of them small, a separate search from other random starts gave one over ten times higher in 1 (2%), by 300,000 times, and over ten times lower in 2.", "DFT refines only the potential's lowest saddle for a stage, unless that fails. "], "molecules": {"Mo(CH2CHCH2)Cp(CO)": {"spin": "singlet", "other_spins_over_it_kJ_mol": {"triplet": {"ωB97M-V": 10.3, "PW6B95-D3(BJ)": 19.9, "PBE0-D3(BJ)": 11.0, "r²SCAN-D4": 9.8}}, "charges_e": ["Mo +0.43"], "dipole_D": 2.47, "symmetry_number": 1}, "SiH2Cl2": {"spin": "singlet", "reacting_bonds": ["Si–Cl 2.04 Å, order 1.18"], "charges_e": ["Si +0.35"], "dipole_D": 1.23, "symmetry_number": 2}, "Mo(CH2CHCH2)(SiH2Cl)CpCl(CO)": {"spin": "singlet", "reacting_bonds": ["Mo–Si 2.48 Å, order 0.85", "Mo–Cl 2.49 Å, order 0.83"], "charges_e": ["Mo +0.39"], "dipole_D": 6.52, "symmetry_number": 1}}, "the_parted_bond_in_the_product": "Si–Cl 2.74 Å, order 0.16", "reaction_enthalpy_at_298_K_kJ_mol": {"ωB97M-V": -92.9, "PW6B95-D3(BJ)": -100.0, "PBE0-D3(BJ)": -99.9, "r²SCAN-D4": -90.5, "range": "9.5 kJ/mol, 10% of their mean size", "signs": "agree"}, "of_which_zero_point_kJ_mol": 10.7, "reaction_entropy_at_298_K_J_mol_K": -194.1, "ωB97M-V_reaction_free_energy_at_1_bar_kJ_mol": {"100 °C": -20.1, "200 °C": -0.4, "300 °C": 19.1, "400 °C": 38.4}, "paths": [{"whole_spin": "singlet", "tries": 208, "path": "The lowest found. A lower one may exist.", "stages": [{"saddle_between": "the reactants' complex and the product, by descents on the potential, whose saddle is like this one", "imaginary_mode_cm-1": "121i", "enthalpy_over_the_free_reactants_at_298_K_kJ_mol": {"ωB97M-V": -26.2, "PW6B95-D3(BJ)": -36.7, "PBE0-D3(BJ)": -33.1, "r²SCAN-D4": -23.9, "range": "12.8 kJ/mol, 43% of their mean size", "signs": "agree"}, "of_which_zero_point_kJ_mol": 7.4, "entropy_at_298_K_J_mol_K": -200.4, "parting": ["Si–Cl 2.13 Å, order 0.90"], "forming": ["Mo–Si 3.02 Å, order 0.24", "Mo–Cl 2.55 Å, order 0.47"], "other_bonds_between_the_two": ["C–Si 2.66 Å, order 0.17"], "charge_on_the_first_reactants_atoms_e": 0.06, "structure_Å": "Mo 0.00 0.00 0.00; C 1.21 -1.05 1.54; H 1.64 -0.48 2.37; H 1.90 -1.75 1.06; C -0.16 -1.47 1.64; H -0.80 -1.25 2.50; C -0.64 -2.15 0.48; H 0.06 -2.80 -0.05; H -1.65 -2.56 0.56; C 1.12 -0.52 -2.02; H 1.13 -1.53 -2.45; C 2.06 0.00 -1.11; H 2.94 -0.52 -0.72; C 1.67 1.32 -0.76; H 2.21 2.00 -0.10; C 0.47 1.63 -1.49; H -0.05 2.59 -1.50; C 0.13 0.47 -2.25; H -0.70 0.40 -2.95; C -0.24 1.30 1.47; O -0.34 2.09 2.30; Cl -2.53 0.30 -0.14; Si -2.27 -1.35 -1.46; H -3.21 -2.32 -0.88; H -1.19 -2.04 -2.18; Cl -3.28 -0.52 -3.09"}]}], "rates": {"°C": [100, 200, 300, 400], "log10_rate_constant_cm3_per_molecule_and_s": {"ωB97M-V": [-13.3, -13.9, -14.3, -14.5], "PW6B95-D3(BJ)": [-11.8, -12.7, -13.3, -13.7], "PBE0-D3(BJ)": [-12.3, -13.1, -13.6, -14.0], "r²SCAN-D4": [-13.6, -14.1, -14.5, -14.7], "range": [1.8, 1.4, 1.2, 1.0]}, "ωB97M-V_log10_chance_per_collision": [-3.7, -4.4, -4.8, -5.1], "ωB97M-V_limited_at_300_°C_by": "a saddle", "ωB97M-V_tunnelling_factor_at_the_highest_saddle": [1.0, 1.0, 1.0, 1.0]}, "doubts": ["A single product has to lose its energy in collisions, so at a reactor's low pressure the rate can be far lower, or the product may fall apart in another way.", "Some of these results are doubtful; see the notes after them."], "notes_on_the_results": {"doubts": ["On the potential the singlet saddle's descent towards the products stops in a strained form, about 37 kJ/mol over them. The way between the two wasn't sought, so the barrier may be higher.", "Its highest saddle lies below the free reactants in electronic energy, where transition-state theory overstates the rate. No barrier was sought on the way into the complex before it."]}, "run_times": ["search over shapes, conformers and spins, with the learned potential OrbMol-v2, 2 runs (5 to 21 atoms): 13 to 292 s each on 4 vCPUs (AMD EPYC, Intel Xeon).", "ωB97X-D3(BJ) relaxations and vibrations, and single points in four functionals, in PySCF (21 atoms): 5,896 s on 8 vCPUs (AMD EPYC).", "ωB97X-D3(BJ) relaxations and vibrations, and single points in four functionals, in PySCF (5 atoms): 66 s on 4 vCPUs (AMD EPYC).", "search over shapes, conformers and spins, with the learned potential OrbMol-v2 (26 atoms): 206 s on 16 vCPUs (AMD EPYC).", "ωB97X-D3(BJ) relaxations and vibrations, and single points in four functionals, in PySCF (26 atoms): 6,558 s on 16 vCPUs (AMD EPYC).", "search for a reaction's path, with the learned potential OrbMol-v2, 2 runs (26 atoms): 1,364 to 1,651 s each on 16 vCPUs (AMD EPYC).", "ωB97X-D3(BJ) saddle search and vibrations, and single points in four functionals, in PySCF (26 atoms): 3,989 s on 16 vCPUs (AMD EPYC).", "ωB97X-D3(BJ) relaxation of a complex, in PySCF (26 atoms): 3,188 s on 16 vCPUs (AMD EPYC).", "search for forms with a further donor on the metal, with the learned potential OrbMol-v2 (26 atoms): 80 s on 8 vCPUs (AMD EPYC).", "search for forms with the ligands in other places, with the learned potential OrbMol-v2 (26 atoms): 43 s on 4 vCPUs (AMD EPYC)."]}